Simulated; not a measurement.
{"formula": "RbCu2F7", "space_group": "C2/c", "property": "Bader charges", "method": {"name": "r²SCAN, with Bader's analysis of the density", "program": "our DFT code", "known_error": "In our tests on over 100 crystals, our DFT code's and VASP's mean charges of an element differed by 0.01 e in the median, and by about 0.3 e at most, in perchlorates, where our DFT code's match a calculation with all the electrons."}, "notes": ["Sites are numbered by element in the order of the structure's list, and are given only where an element's atoms differ by 0.05 e or more.", "A Bader charge is not an oxidation state: in a salt it's usually smaller, and in an alloy it also counts how the atoms share the space.", "Our own script averages the atoms' charges, and gives any maximum of the density on a bond between two like atoms of a non-metal or metalloid to those atoms.", "The remaining notes are on the crystal's structure and ground state.", "In our tests on oxides and fluorides of Cu or Ag that is beyond divalent, the gap in r²SCAN was typically 45 to 65% narrower than HSE06's, which may itself be too wide."], "structure": {"cell": {"a": 10.437, "b": 9.988, "c": 6.211, "beta": 119.05}, "sites": [["Rb", "4e", 0, 0.1913, 0.25], ["Cu", "8f", 0.1826, 0.3933, 0.867], ["F", "4e", 0, 0.6815, 0.25], ["F", "8f", 0.1413, 0.0437, 0.0188], ["F", "8f", 0.1307, 0.4673, 0.4775], ["F", "8f", 0.2346, 0.2462, 0.7705]], "relaxed_in": "r²SCAN", "starting_structure": "a guess, made by putting other elements into a known structure and scaling its cell"}, "values": {"mean_charges_e": {"Rb": 0.94, "Cu": 1.61, "F": -0.59}, "charges_of_unlike_sites_e": {"F1": -0.59, "F2": -0.56, "F3": -0.61, "F4": -0.62}, "mean_basin_volumes_Å3": {"Rb": 24.8, "Cu": 8.1, "F": 14.4}}, "ground_state": {"method": "r²SCAN", "program": "our DFT code", "energy_above_hull_meV_per_atom": 70, "magnetic_order": "none"}, "run_times": {"this_property": ["Our DFT code, r²SCAN single point with Bader charges (20 atoms, 150 k-points): 23 s on 16 vCPUs (Intel Xeon)."]}}